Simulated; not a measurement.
{"formula": "CsHP2O6", "space_group": "P-1", "property": "orbital make-up of the electronic states", "method": {"name": "r²SCAN, with Löwdin's projections of the states", "program": "our DFT code", "known_error": "In our tests on 61 crystals, our DFT code and VASP agreed within 0.05 eV on a centre and 1 point on a share nine times in ten, but another choice of orbitals often changes a share by 10 to 60% of itself, and typically moves a centre by 0.1 eV, or by 0.3 for an early metal's d and 0.7 for a metal's p."}, "notes": ["Our DFT code projects the states on free atoms' orbitals, made orthogonal by Löwdin's method, and our own script averages over energy, so counts and shares are approximate.", "A shell's centre is the mean energy of the middle 80% of its filled states, over all its element's atoms, and its marks are the means around their 10% and 90% points. Its count includes its share of the bonds, so a formally empty shell has one too.", "What a shell has below the lowest energy that is counted, as in the 2s bands of N, O and F, is left out, so its count can be short.", "Energies are from the valence-band top, and states are counted down to −12 eV, or −17 for Cs 5p. A shell may have gaps between its marks, so its centre is a mean and needn't be a level. Weight in a distant band can pull a mark far out, and the centre too.", "The shares of the highest filled and the lowest empty state are means over any states that are degenerate with them. Those within 0.3 eV can differ, since a flatter band nearby can outweigh that state.", "The empty d shell of Cs isn't projected on, so the other atoms' shares take in part of that weight.", "These states are calculated without spin–orbit coupling, which would split Cs 5p.", "The remaining notes are on the crystal's structure and ground state.", "The gap in r²SCAN is typically 20 to 30% too narrow, by our tests."], "caution": "Some of these results are doubtful; see the notes after them.", "structure": {"cell": {"a": 4.626, "b": 8.158, "c": 9.262, "alpha": 93.99, "beta": 106.22, "gamma": 105.37}, "sites": [["Cs", "2i", 0.26, 0.177, 0.3673], ["H", "2i", 0.2773, 0.7038, 0.8955], ["P", "2i", -0.0537, 0.6021, 0.2575], ["P", "2i", 0.5328, 0.2287, 0.8527], ["O", "2i", 0.2225, 0.5856, 0.762], ["O", "2i", 0.0572, 0.7093, 0.4081], ["O", "2i", 0.2661, 0.3115, 0.8681], ["O", "2i", 0.228, 0.6105, 0.1844], ["O", "2i", 0.4255, 0.0767, 0.7352], ["O", "2i", 0.3129, 0.7994, 0.9854]], "relaxed_in": "r²SCAN", "starting_structure": "a guess, made by putting other elements into another crystal's structure, and relaxing or resizing it with learned potentials"}, "values": {"filled_shells": {"Cs 5p": {"electrons_per_atom": 6.0, "centre_eV": -5.12, "lower_mark_eV": -5.6, "upper_mark_eV": -4.0}, "H 1s": {"electrons_per_atom": 0.4, "centre_eV": -7.72, "lower_mark_eV": -9.4, "upper_mark_eV": -4.3}, "P 3p": {"electrons_per_atom": 1.2, "centre_eV": -5.46, "lower_mark_eV": -9.7, "upper_mark_eV": -1.5}, "O 2p": {"electrons_per_atom": 5.0, "centre_eV": -2.73, "lower_mark_eV": -7.4, "upper_mark_eV": -0.4}}, "shares_within_0.3_eV_of_the_valence_band_top_percent": {"O 2p": 97, "P 3p": 1, "the rest": 2}, "shares_within_0.3_eV_of_the_conduction_band_bottom_percent": {"H 1s": 3, "O 2p": 3, "P 3p": 1, "the rest": 93}, "shares_of_the_highest_filled_state_percent": {"O 2p": 97, "P 3p": 1, "the rest": 2}, "shares_of_the_lowest_empty_state_percent": {"H 1s": 3, "O 2p": 2, "the rest": 94}}, "ground_state": {"method": "r²SCAN", "program": "our DFT code", "energy_above_hull_meV_per_atom": 0, "magnetic_order": "none"}, "notes_on_the_results": {"notes": ["The highest energy at which Cs 5p holds most of the states is −4.95 eV, with no empty range between that and the next filled states.", "The rest of the states lies in shells that aren't named, such as most elements' outer s, or in no orbital, as between the atoms. At the conduction-band bottom it is so large that the named shells are a poor description. Most metals' empty p shells aren't projected on, so their neighbours' counts and shares take in part of that weight.", "The remaining notes are on the crystal's structure and ground state.", "The crystal's relaxation moved far from the starting structure."]}, "run_times": {"this_property": ["Our DFT code, r²SCAN single point with density of states (20 atoms, 72 k-points, 637-point k-mesh for the density of states): 96 s on 16 vCPUs (Intel Xeon)."]}}